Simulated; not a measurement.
{"formula": "Lu15YO24", "space_group": "C2", "property": "infrared spectrum", "method": {"name": "r²SCAN, from the harmonic vibrations at Γ and the Born charges", "program": "dft", "known_error": "In our tests of r²SCAN on 200 measured infrared and Raman lines of 41 crystals, half of the frequencies were within 1.6% and nine in ten within 7%, soft ones worst, but no intensity was compared with a measurement."}, "notes": ["By symmetry, the optical modes are 57A + 60B, seen in both Raman and infrared spectra.", "Only a few kinds of bond are examined in naming a mode's motion, so it may also stretch others.", "The lines are at their harmonic, transverse frequencies. Stability away from Γ wasn't calculated. Intensities are areas, averaged over directions and for a mole of the formula as it's written. A relative one has the largest as 100. Brackets give the direction of the field that is absorbed. Only the main shares of the kinetic energy are given.", "The remaining notes are on the crystal's structure and ground state.", "The gap in r²SCAN is typically 20 to 30% too narrow, by our tests."], "caution": "Some of these results are doubtful; see the notes after them.", "structure": {"cell": {"a": 14.66, "b": 10.375, "c": 10.372, "beta": 134.95}, "sites": [["Lu", "2a", 0, -0.0003, 0], ["Lu", "2a", 0, 0.5, 0], ["Lu", "2b", 0, 0.0663, 0.5], ["Lu", "4c", 0.0331, 0.2822, 0.7838], ["Lu", "4c", 0.0337, 0.7836, 0.2833], ["Lu", "4c", 0.2493, 0.0326, 0.0319], ["Lu", "4c", 0.2496, 0.0333, 0.5332], ["Lu", "4c", 0.2494, 0.2836, 0.2493], ["Lu", "4c", 0.2492, 0.7821, 0.2484], ["Y", "2b", 0, 0.5653, 0.5], ["O", "4c", 0.1083, 0.1531, 0.0111], ["O", "4c", 0.1082, 0.653, 0.2055], ["O", "4c", 0.1083, 0.9131, 0.511], ["O", "4c", 0.1104, 0.4108, 0.71], ["O", "4c", 0.1192, 0.8808, 0.9778], ["O", "4c", 0.1201, 0.1859, 0.4789], ["O", "4c", 0.1199, 0.381, 0.2618], ["O", "4c", 0.1214, 0.6862, 0.7648], ["O", "4c", 0.1522, 0.1404, 0.7821], ["O", "4c", 0.1522, 0.4247, 0.0227], ["O", "4c", 0.1531, 0.9247, 0.2829], ["O", "4c", 0.1549, 0.6437, 0.5235]], "relaxed_in": "r²SCAN", "starting_structure": "a guess, made by putting other elements into another crystal's structure, and relaxing or resizing it with learned potentials"}, "values": {"infrared_active_lines": 117, "strongest_line_cm-1": 285, "its_intensity_km_per_mol": 4284, "total_intensity_km_per_mol": 29619, "highest_polar_longitudinal_frequency_cm-1": 617, "lines": [{"frequency_cm-1": 83, "symmetry": "A (∥ b)", "relative_intensity": 0, "raman_active": true, "kinetic_energy": "Lu 96%"}, {"frequency_cm-1": 89, "symmetry": "B (⊥ b)", "relative_intensity": 0, "raman_active": true, "kinetic_energy": "Lu 96%"}, {"frequency_cm-1": 89, "symmetry": "A (∥ b)", "relative_intensity": 0, "raman_active": true, "kinetic_energy": "Lu 95%"}, {"frequency_cm-1": 90, "symmetry": "B (⊥ b)", "relative_intensity": 0, "raman_active": true, "kinetic_energy": "Lu 92%"}, {"frequency_cm-1": 96, "symmetry": "A (∥ b)", "relative_intensity": 0, "raman_active": true, "kinetic_energy": "Lu 96%"}, {"frequency_cm-1": 97, "symmetry": "A (∥ b)", "relative_intensity": 0, "raman_active": true, "kinetic_energy": "Lu 96%"}, {"frequency_cm-1": 97, "symmetry": "B (⊥ b)", "relative_intensity": 0, "raman_active": true, "kinetic_energy": "Lu 95%"}, {"frequency_cm-1": 98, "symmetry": "A (∥ b)", "relative_intensity": 0, "raman_active": true, "kinetic_energy": "Lu 94%"}, {"frequency_cm-1": 99, "symmetry": "B (⊥ b)", "relative_intensity": 0, "raman_active": true, "kinetic_energy": "Lu 91%"}, {"frequency_cm-1": 102, "symmetry": "B (⊥ b)", "relative_intensity": 0, "raman_active": true, "kinetic_energy": "Lu 94%"}, {"frequency_cm-1": 103, "symmetry": "A (∥ b)", "relative_intensity": 0, "raman_active": true, "kinetic_energy": "Lu 92%"}, {"frequency_cm-1": 104, "symmetry": "B (⊥ b)", "relative_intensity": 0, "raman_active": true, "kinetic_energy": "Lu 92%"}, {"frequency_cm-1": 113, "symmetry": "A (∥ b)", "relative_intensity": 0, "raman_active": true, "kinetic_energy": "Lu 97%"}, {"frequency_cm-1": 113, "symmetry": "B (⊥ b)", "relative_intensity": 0, "raman_active": true, "kinetic_energy": "Lu 97%"}, {"frequency_cm-1": 114, "symmetry": "B (⊥ b)", "relative_intensity": 0, "raman_active": true, "kinetic_energy": "Lu 95%"}, {"frequency_cm-1": 118, "symmetry": "A (∥ b)", "relative_intensity": 0, "raman_active": true, "kinetic_energy": "Lu 93%"}, {"frequency_cm-1": 124, "symmetry": "B (⊥ b)", "relative_intensity": 0, "raman_active": true, "kinetic_energy": "Lu 98%"}, {"frequency_cm-1": 124, "symmetry": "A (∥ b)", "relative_intensity": 0, "raman_active": true, "kinetic_energy": "Lu 98%"}, {"frequency_cm-1": 127, "symmetry": "B (⊥ b)", "relative_intensity": 0, "raman_active": true, "kinetic_energy": "Lu 94%"}, {"frequency_cm-1": 130, "symmetry": "B (⊥ b)", "relative_intensity": 0, "raman_active": true, "kinetic_energy": "Lu 98%"}, {"frequency_cm-1": 132, "symmetry": "A (∥ b)", "relative_intensity": 0, "raman_active": true, "kinetic_energy": "Lu 96%"}, {"frequency_cm-1": 133, "symmetry": "B (⊥ b)", "relative_intensity": 0, "raman_active": true, "kinetic_energy": "Lu 95%"}, {"frequency_cm-1": 134, "symmetry": "B (⊥ b)", "relative_intensity": 0, "raman_active": true, "kinetic_energy": "Lu 97%"}, {"frequency_cm-1": 134, "symmetry": "A (∥ b)", "relative_intensity": 0, "raman_active": true, "kinetic_energy": "Lu 94%"}, {"frequency_cm-1": 142, "symmetry": "B (⊥ b)", "relative_intensity": 0, "raman_active": true, "kinetic_energy": "Lu 86%"}, {"frequency_cm-1": 143, "symmetry": "A (∥ b)", "relative_intensity": 0, "raman_active": true, "kinetic_energy": "Lu 97%"}, {"frequency_cm-1": 144, "symmetry": "B (⊥ b)", "relative_intensity": 0, "raman_active": true, "kinetic_energy": "Lu 97%"}, {"frequency_cm-1": 145, "symmetry": "A (∥ b)", "relative_intensity": 0, "raman_active": true, "kinetic_energy": "Lu 96%"}, {"frequency_cm-1": 151, "symmetry": "B (⊥ b)", "relative_intensity": 0, "raman_active": true, "kinetic_energy": "Lu 80%, Y 16%"}, {"frequency_cm-1": 152, "symmetry": "A (∥ b)", "relative_intensity": 0, "raman_active": true, "kinetic_energy": "Lu 87%"}, {"frequency_cm-1": 172, "symmetry": "A (∥ b)", "relative_intensity": 0, "raman_active": true, "kinetic_energy": "Lu 96%"}, {"frequency_cm-1": 173, "symmetry": "B (⊥ b)", "relative_intensity": 0, "raman_active": true, "kinetic_energy": "Lu 95%"}, {"frequency_cm-1": 176, "symmetry": "A (∥ b)", "relative_intensity": 0, "raman_active": true, "kinetic_energy": "Lu 96%"}, {"frequency_cm-1": 176, "symmetry": "A (∥ b)", "relative_intensity": 0, "raman_active": true, "kinetic_energy": "Lu 96%"}, {"frequency_cm-1": 176, "symmetry": "B (⊥ b)", "relative_intensity": 0, "raman_active": true, "kinetic_energy": "Lu 96%"}, {"frequency_cm-1": 178, "symmetry": "B (⊥ b)", "relative_intensity": 0, "raman_active": true, "kinetic_energy": "Lu 95%"}, {"frequency_cm-1": 178, "symmetry": "A (∥ b)", "relative_intensity": 0, "raman_active": true, "kinetic_energy": "Lu 96%"}, {"frequency_cm-1": 179, "symmetry": "B (⊥ b)", "relative_intensity": 0, "raman_active": true, "kinetic_energy": "Lu 96%"}, {"frequency_cm-1": 179, "symmetry": "A (∥ b)", "relative_intensity": 0, "raman_active": true, "kinetic_energy": "Lu 96%"}, {"frequency_cm-1": 194, "symmetry": "B (⊥ b)", "relative_intensity": 0, "raman_active": true, "kinetic_energy": "Lu 67%, Y 28%"}, {"frequency_cm-1": 195, "symmetry": "A (∥ b)", "relative_intensity": 0, "raman_active": true, "kinetic_energy": "Lu 66%, Y 28%"}, {"frequency_cm-1": 197, "symmetry": "B (⊥ b)", "relative_intensity": 0, "raman_active": true, "kinetic_energy": "Lu 77%, Y 18%"}, {"frequency_cm-1": 225, "symmetry": "B (⊥ b)", "relative_intensity": 0, "raman_active": true, "kinetic_energy": "Lu 71%, Y 27%"}, {"frequency_cm-1": 228, "symmetry": "A (∥ b)", "relative_intensity": 0, "raman_active": true, "kinetic_energy": "Lu 62%, Y 34%"}, {"frequency_cm-1": 236, "symmetry": "B (⊥ b)", "relative_intensity": 2, "raman_active": true, "kinetic_energy": "Lu 47%, Y 44%"}, {"frequency_cm-1": 285, "symmetry": "A (∥ b)", "relative_intensity": 100, "raman_active": true, "kinetic_energy": "O 91%", "motion": "stretches Lu–O"}, {"frequency_cm-1": 286, "symmetry": "B (⊥ b)", "relative_intensity": 99, "raman_active": true, "kinetic_energy": "O 91%", "motion": "stretches Lu–O"}, {"frequency_cm-1": 291, "symmetry": "B (⊥ b)", "relative_intensity": 98, "raman_active": true, "kinetic_energy": "O 87%", "motion": "stretches Lu–O"}, {"frequency_cm-1": 315, "symmetry": "A (∥ b)", "relative_intensity": 2, "raman_active": true, "kinetic_energy": "O 96%", "motion": "stretches Lu–O"}, {"frequency_cm-1": 317, "symmetry": "B (⊥ b)", "relative_intensity": 21, "raman_active": true, "kinetic_energy": "O 94%", "motion": "stretches Lu–O"}, {"frequency_cm-1": 319, "symmetry": "B (⊥ b)", "relative_intensity": 20, "raman_active": true, "kinetic_energy": "O 93%", "motion": "stretches Lu–O"}, {"frequency_cm-1": 321, "symmetry": "A (∥ b)", "relative_intensity": 19, "raman_active": true, "kinetic_energy": "O 94%", "motion": "stretches Lu–O"}, {"frequency_cm-1": 323, "symmetry": "B (⊥ b)", "relative_intensity": 0, "raman_active": true, "kinetic_energy": "O 98%", "motion": "stretches Lu–O"}, {"frequency_cm-1": 325, "symmetry": "B (⊥ b)", "relative_intensity": 3, "raman_active": true, "kinetic_energy": "O 96%", "motion": "stretches Lu–O"}, {"frequency_cm-1": 326, "symmetry": "A (∥ b)", "relative_intensity": 0, "raman_active": true, "kinetic_energy": "O 97%"}, {"frequency_cm-1": 332, "symmetry": "A (∥ b)", "relative_intensity": 1, "raman_active": true, "kinetic_energy": "O 98%", "motion": "stretches Lu–O"}, {"frequency_cm-1": 333, "symmetry": "A (∥ b)", "relative_intensity": 24, "raman_active": true, "kinetic_energy": "O 96%", "motion": "stretches Lu–O"}, {"frequency_cm-1": 333, "symmetry": "B (⊥ b)", "relative_intensity": 19, "raman_active": true, "kinetic_energy": "O 96%", "motion": "stretches Lu–O"}, {"frequency_cm-1": 334, "symmetry": "B (⊥ b)", "relative_intensity": 11, "raman_active": true, "kinetic_energy": "O 97%", "motion": "stretches Lu–O"}, {"frequency_cm-1": 337, "symmetry": "B (⊥ b)", "relative_intensity": 16, "raman_active": true, "kinetic_energy": "O 95%", "motion": "stretches Lu–O"}, {"frequency_cm-1": 339, "symmetry": "B (⊥ b)", "relative_intensity": 12, "raman_active": true, "kinetic_energy": "O 95%"}, {"frequency_cm-1": 341, "symmetry": "A (∥ b)", "relative_intensity": 0, "raman_active": true, "kinetic_energy": "O 99%", "motion": "stretches Lu–O"}, {"frequency_cm-1": 344, "symmetry": "A (∥ b)", "relative_intensity": 0, "raman_active": true, "kinetic_energy": "O 99%", "motion": "stretches Lu–O"}, {"frequency_cm-1": 361, "symmetry": "B (⊥ b)", "relative_intensity": 1, "raman_active": true, "kinetic_energy": "O 98%", "motion": "stretches Lu–O"}, {"frequency_cm-1": 362, "symmetry": "B (⊥ b)", "relative_intensity": 0, "raman_active": true, "kinetic_energy": "O 98%", "motion": "stretches Lu–O"}, {"frequency_cm-1": 362, "symmetry": "A (∥ b)", "relative_intensity": 0, "raman_active": true, "kinetic_energy": "O 98%", "motion": "stretches Lu–O"}, {"frequency_cm-1": 364, "symmetry": "A (∥ b)", "relative_intensity": 0, "raman_active": true, "kinetic_energy": "O 99%", "motion": "stretches Lu–O"}, {"frequency_cm-1": 364, "symmetry": "B (⊥ b)", "relative_intensity": 2, "raman_active": true, "kinetic_energy": "O 98%"}, {"frequency_cm-1": 365, "symmetry": "B (⊥ b)", "relative_intensity": 1, "raman_active": true, "kinetic_energy": "O 99%", "motion": "stretches Lu–O"}, {"frequency_cm-1": 368, "symmetry": "A (∥ b)", "relative_intensity": 0, "raman_active": true, "kinetic_energy": "O 98%", "motion": "stretches Lu–O"}, {"frequency_cm-1": 369, "symmetry": "B (⊥ b)", "relative_intensity": 60, "raman_active": true, "kinetic_energy": "O 95%", "motion": "stretches Lu–O"}, {"frequency_cm-1": 370, "symmetry": "A (∥ b)", "relative_intensity": 31, "raman_active": true, "kinetic_energy": "O 96%", "motion": "stretches Lu–O"}, {"frequency_cm-1": 372, "symmetry": "B (⊥ b)", "relative_intensity": 62, "raman_active": true, "kinetic_energy": "O 95%", "motion": "stretches Lu–O"}, {"frequency_cm-1": 373, "symmetry": "A (∥ b)", "relative_intensity": 10, "raman_active": true, "kinetic_energy": "O 96%", "motion": "stretches Lu–O"}, {"frequency_cm-1": 373, "symmetry": "A (∥ b)", "relative_intensity": 25, "raman_active": true, "kinetic_energy": "O 96%", "motion": "stretches Lu–O"}, {"frequency_cm-1": 390, "symmetry": "B (⊥ b)", "relative_intensity": 0, "raman_active": true, "kinetic_energy": "O 96%", "motion": "stretches Lu–O"}, {"frequency_cm-1": 390, "symmetry": "A (∥ b)", "relative_intensity": 0, "raman_active": true, "kinetic_energy": "O 96%", "motion": "stretches Lu–O"}, {"frequency_cm-1": 395, "symmetry": "B (⊥ b)", "relative_intensity": 0, "raman_active": true, "kinetic_energy": "O 95%", "motion": "stretches Lu–O"}, {"frequency_cm-1": 397, "symmetry": "A (∥ b)", "relative_intensity": 0, "raman_active": true, "kinetic_energy": "O 97%", "motion": "stretches Lu–O"}, {"frequency_cm-1": 400, "symmetry": "A (∥ b)", "relative_intensity": 0, "raman_active": true, "kinetic_energy": "O 96%", "motion": "stretches Lu–O"}, {"frequency_cm-1": 401, "symmetry": "A (∥ b)", "relative_intensity": 0, "raman_active": true, "kinetic_energy": "O 97%", "motion": "stretches Lu–O"}, {"frequency_cm-1": 404, "symmetry": "A (∥ b)", "relative_intensity": 0, "raman_active": true, "kinetic_energy": "O 97%", "motion": "stretches Lu–O"}, {"frequency_cm-1": 415, "symmetry": "B (⊥ b)", "relative_intensity": 0, "raman_active": true, "kinetic_energy": "O 98%", "motion": "stretches Lu–O"}, {"frequency_cm-1": 415, "symmetry": "A (∥ b)", "relative_intensity": 0, "raman_active": true, "kinetic_energy": "O 97%", "motion": "stretches Lu–O"}, {"frequency_cm-1": 417, "symmetry": "B (⊥ b)", "relative_intensity": 0, "raman_active": true, "kinetic_energy": "O 98%", "motion": "stretches Lu–O"}, {"frequency_cm-1": 427, "symmetry": "A (∥ b)", "relative_intensity": 2, "raman_active": true, "kinetic_energy": "O 99%", "motion": "stretches Lu–O"}, {"frequency_cm-1": 427, "symmetry": "B (⊥ b)", "relative_intensity": 3, "raman_active": true, "kinetic_energy": "O 99%", "motion": "stretches Lu–O"}, {"frequency_cm-1": 429, "symmetry": "B (⊥ b)", "relative_intensity": 1, "raman_active": true, "kinetic_energy": "O 99%", "motion": "stretches Lu–O"}, {"frequency_cm-1": 446, "symmetry": "A (∥ b)", "relative_intensity": 0, "raman_active": true, "kinetic_energy": "O 98%", "motion": "stretches Lu–O"}, {"frequency_cm-1": 451, "symmetry": "B (⊥ b)", "relative_intensity": 0, "raman_active": true, "kinetic_energy": "O 98%", "motion": "stretches Lu–O"}, {"frequency_cm-1": 452, "symmetry": "A (∥ b)", "relative_intensity": 0, "raman_active": true, "kinetic_energy": "O 98%", "motion": "stretches Lu–O"}, {"frequency_cm-1": 452, "symmetry": "B (⊥ b)", "relative_intensity": 0, "raman_active": true, "kinetic_energy": "O 98%", "motion": "stretches Lu–O"}, {"frequency_cm-1": 457, "symmetry": "A (∥ b)", "relative_intensity": 0, "raman_active": true, "kinetic_energy": "O 97%", "motion": "stretches Lu–O"}, {"frequency_cm-1": 479, "symmetry": "A (∥ b)", "relative_intensity": 3, "raman_active": true, "kinetic_energy": "O 99%", "motion": "stretches Lu–O"}, {"frequency_cm-1": 481, "symmetry": "B (⊥ b)", "relative_intensity": 3, "raman_active": true, "kinetic_energy": "O 99%", "motion": "stretches Lu–O"}, {"frequency_cm-1": 482, "symmetry": "B (⊥ b)", "relative_intensity": 3, "raman_active": true, "kinetic_energy": "O 99%", "motion": "stretches Lu–O"}, {"frequency_cm-1": 492, "symmetry": "B (⊥ b)", "relative_intensity": 0, "raman_active": true, "kinetic_energy": "O 99%", "motion": "stretches Lu–O"}, {"frequency_cm-1": 492, "symmetry": "A (∥ b)", "relative_intensity": 0, "raman_active": true, "kinetic_energy": "O 100%", "motion": "stretches Lu–O"}, {"frequency_cm-1": 493, "symmetry": "B (⊥ b)", "relative_intensity": 0, "raman_active": true, "kinetic_energy": "O 99%", "motion": "stretches Lu–O"}, {"frequency_cm-1": 509, "symmetry": "B (⊥ b)", "relative_intensity": 0, "raman_active": true, "kinetic_energy": "O 99%", "motion": "stretches Lu–O"}, {"frequency_cm-1": 511, "symmetry": "A (∥ b)", "relative_intensity": 0, "raman_active": true, "kinetic_energy": "O 99%", "motion": "stretches Lu–O"}, {"frequency_cm-1": 512, "symmetry": "B (⊥ b)", "relative_intensity": 0, "raman_active": true, "kinetic_energy": "O 99%", "motion": "stretches Lu–O"}, {"frequency_cm-1": 526, "symmetry": "A (∥ b)", "relative_intensity": 0, "raman_active": true, "kinetic_energy": "O 99%", "motion": "stretches Lu–O"}, {"frequency_cm-1": 540, "symmetry": "A (∥ b)", "relative_intensity": 0, "raman_active": true, "kinetic_energy": "O 98%", "motion": "stretches Lu–O"}, {"frequency_cm-1": 541, "symmetry": "B (⊥ b)", "relative_intensity": 0, "raman_active": true, "kinetic_energy": "O 98%", "motion": "stretches Lu–O"}, {"frequency_cm-1": 544, "symmetry": "B (⊥ b)", "relative_intensity": 0, "raman_active": true, "kinetic_energy": "O 98%", "motion": "stretches Lu–O"}, {"frequency_cm-1": 570, "symmetry": "B (⊥ b)", "relative_intensity": 9, "raman_active": true, "kinetic_energy": "O 98%", "motion": "stretches Lu–O"}, {"frequency_cm-1": 570, "symmetry": "A (∥ b)", "relative_intensity": 10, "raman_active": true, "kinetic_energy": "O 98%", "motion": "stretches Lu–O"}, {"frequency_cm-1": 572, "symmetry": "B (⊥ b)", "relative_intensity": 10, "raman_active": true, "kinetic_energy": "O 97%", "motion": "stretches Lu–O"}, {"frequency_cm-1": 587, "symmetry": "A (∥ b)", "relative_intensity": 0, "raman_active": true, "kinetic_energy": "O 100%", "motion": "stretches Lu–O"}, {"frequency_cm-1": 593, "symmetry": "A (∥ b)", "relative_intensity": 0, "raman_active": true, "kinetic_energy": "O 100%", "motion": "stretches Lu–O"}, {"frequency_cm-1": 593, "symmetry": "A (∥ b)", "relative_intensity": 0, "raman_active": true, "kinetic_energy": "O 100%", "motion": "stretches Lu–O"}, {"frequency_cm-1": 601, "symmetry": "A (∥ b)", "relative_intensity": 0, "raman_active": true, "kinetic_energy": "O 98%", "motion": "stretches Lu–O"}, {"frequency_cm-1": 602, "symmetry": "A (∥ b)", "relative_intensity": 0, "raman_active": true, "kinetic_energy": "O 98%", "motion": "stretches Lu–O"}, {"frequency_cm-1": 612, "symmetry": "B (⊥ b)", "relative_intensity": 0, "raman_active": true, "kinetic_energy": "O 98%", "motion": "stretches Lu–O"}, {"frequency_cm-1": 614, "symmetry": "A (∥ b)", "relative_intensity": 0, "raman_active": true, "kinetic_energy": "O 98%", "motion": "stretches Lu–O"}, {"frequency_cm-1": 614, "symmetry": "B (⊥ b)", "relative_intensity": 0, "raman_active": true, "kinetic_energy": "O 98%", "motion": "stretches Lu–O"}]}, "ground_state": {"method": "r²SCAN", "program": "dft", "energy_above_hull_meV_per_atom": 1, "magnetic_order": "none"}, "notes_on_the_results": {"notes": ["The second strongest line, at 286 cm⁻¹, is 99% as strong as the strongest, so a small error could make them change places.", "The Born charges, as means over directions and each element's atoms, are 3.61 for Lu, 3.69 for Y and −2.41 for O. A line's dipole needn't follow from the mean Born charges, since their principal values run from 2.82 to 4.20 for Lu."]}, "run_times": {"this_property": ["r²SCAN DFPT Γ-point phonons, permittivity and Born charges with their ground state (40 atoms, 24 k-points, further k-points of its own for the field's response): 7.2 min on 16 vCPUs (Intel Xeon)."]}}